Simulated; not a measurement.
{"material": "P6₃/mmc MoSe₂(0001) on Pnma GeSe(100)", "family": "junctions of semiconductors and insulators", "design": {"substrate": "GeSe", "film": "MoSe2", "fit": 1}, "method": "One abrupt interface between two stoichiometric slabs in vacuum, at 0 K, with the film strained to the substrate. Each crystal was relaxed beforehand in r²SCAN+rVV10 in VASP. The learned potential PET-MAD ranked its faces and endings, and with D3 chose the arrangement, and but for a ferromagnet set the film's thinning and inner displacements and each slab's far face, which DFT holds as they are. r²SCAN+rVV10 in our DFT code (PAW, 480 eV, dipole correction) relaxed up to 6 Å on each side of the interface, and the same atoms of each slab alone, for up to three pairs of endings. The values are those of the pair with the highest work of separation less what its two cuts cost in the potential. Band edges are those of the unstrained bulk crystals in HSE06, plus any spin–orbit shift from r²SCAN in VASP, lined up by the atoms' potentials in each slab's middle, and followed to the interface along any field there.", "check_against_measurements": {"summary": "The valence offsets were compared with published measurements on 103 pairs, whatever face was measured, and the conduction offsets on 40, many of them derived from measured gaps. They were 0.91 and 0.93 eV off (root mean square). Half of the valence offsets were within 0.38 eV, but 19 missed by over 1 eV, and the worst by 3.9 eV. Sorted afterwards, those with a face that is said to be made neutral by a partly filled plane, or with a warning of a field, did no better than predicting no change, and those with a gap of over 6 eV were about 1.2 eV off. The work and the dipole are unchecked. About a fifth of the library was added after this comparison: most of its magnets, ordered alloys and semimetals, every crystal of over 24 atoms, and those with Pr, Nd or a noble gas.", "properties": {"valence offset": {"bar": "missed, with a mean error in a change of 0.92 eV, against a bar of 0.35 and 1.76 for predicting no change", "least_change_taken_as_resolved": "0.95 eV"}, "conduction offset": {"bar": "missed, with a mean error in a change of 0.70 eV, against a bar of 0.35 and 1.42 for predicting no change", "least_change_taken_as_resolved": "0.95 eV"}}}, "warnings": ["Nothing tests whether the two crystals would react, or whether this interface could be grown. Other faces, endings or oxygen contents can give very different values."], "substrate": {"formula": "GeSe", "space_group": "Pnma", "lattice_lengths_A": [10.904, 3.785, 4.571], "face": "(100)", "cells_in_the_ending": 1, "outer_planes_before_relaxing": "GeSe, GeSe at 2.6 Å", "hse06_gap_eV": 1.33, "spin_orbit_coupling_included": true, "bare_ionisation_energy_eV": 4.97, "bare_electron_affinity_eV": 3.64}, "film": {"formula": "MoSe2", "space_group": "P6_3/mmc", "lattice_lengths_A": [3.31, 3.31, 13.126], "face": "(0001)", "cells_in_the_ending": 1, "outer_planes_before_relaxing": "Se, Mo at 1.7 Å", "hse06_gap_eV": 1.4, "spin_orbit_coupling_included": true, "bare_ionisation_energy_eV": 5.48, "bare_electron_affinity_eV": 4.08}, "fit": "7 cells of MoSe₂(0001) on 4 of GeSe(100), with [41-50] along [021], in 69.2 Å² and 164 atoms; the film is strained by +4.4% and −0.2% in the plane and −0.8% along its normal", "values": {"valence_offset_eV": -0.48, "conduction_offset_eV": -0.42, "work_of_separation_J_per_m2": 0.39, "shortest_distance_across_A": 3.45, "interface_dipole_eV": 0.03, "alignment": "staggered (type II), with the lower conduction edge in MoSe₂ and the higher valence edge in GeSe"}, "standard_errors": {}, "definitions": {"valence_offset_eV": "The film's valence edge less the substrate's.", "conduction_offset_eV": "The film's conduction edge less the substrate's.", "work_of_separation_J_per_m2": "The energy to part the interface into two relaxed slabs, with the film still strained.", "shortest_distance_across_A": "The shortest distance between an atom of the substrate and one of the film.", "interface_dipole_eV": "How far joining raises the film's levels against the substrate's, from where a common vacuum level puts them."}, "search": ["the learned potential PET-MAD, with D3's dispersion, relaxed 32 placings, and has a work of separation of 0.36 J/m² for this one", "GeSe ends, before relaxing and in one cell of its face, in GeSe, GeSe at 2.6 Å", "MoSe₂ ends, before relaxing and in one cell of its face, in Se, Mo at 1.7 Å"], "other_endings": [], "bonding": "shortest distance across 3.45 Å (Se–Ge, the film's atom first); contacts within 1.17 times their covalent radii and 0.7 Å of both atoms' shortest: none", "structure": {"cell_A": [[7.571, 4.571, 0.0], [-7.571, 4.571, 0.0], [0.0, 0.0, 64.0]], "symbols": "Ge Se Se Ge Ge Se Se Ge Ge Se Se Ge Ge Se Se Ge Ge Se Se Ge Ge Se Se Ge Ge Se Se Ge Ge Se Se Ge Ge Se Se Ge Ge Se Se Ge Ge Se Se Ge Ge Se Se Ge Ge Se Se Ge Ge Se Se Ge Ge Se Se Ge Ge Se Se Ge Ge Se Se Ge Ge Se Se Ge Ge Se Se Ge Ge Se Se Ge Se Mo Se Se Mo Se Se Mo Se Se Mo Se Se Mo Se Se Mo Se Se Mo Se Se Mo Se Se Mo Se Se Mo Se Se Mo Se Se Mo Se Se Mo Se Se Mo Se Se Mo Se Se Mo Se Se Mo Se Se Mo Se Se Mo Se Se Mo Se Se Mo Se Se Mo Se Se Mo Se Se Mo Se Se Mo Se Se Mo Se Se Mo Se Se Mo Se", "substrate_atoms": 80, "positions_from_the_learned_potential_A": [[-0.95, 7.39, 6.64], [4.73, 4.54, 6.85], [-0.95, 6.83, 9.11], [-2.84, 5.12, 9.33], [6.62, 4.04, 12.15], [-2.84, 6.91, 12.42], [-0.95, 4.62, 14.65], [-2.84, 6.33, 14.92], [-0.95, 7.39, 17.61], [4.73, 4.52, 17.87], [-0.95, 6.81, 20.1], [-2.84, 5.1, 20.37], [6.62, 4.04, 23.06], [-2.84, 6.91, 23.33], [-0.95, 4.62, 25.55], [-2.84, 6.33, 25.82], [-0.87, 7.42, 28.66], [4.81, 4.57, 28.85], [-0.87, 6.85, 31.15], [-2.76, 5.13, 31.33], [2.83, 2.82, 6.64], [0.94, 4.54, 6.85], [2.84, 2.26, 9.11], [-6.63, 5.12, 9.33], [2.84, 4.04, 12.15], [0.95, 2.34, 12.42], [-4.73, 4.62, 14.65], [0.95, 1.75, 14.92], [2.84, 2.82, 17.61], [0.95, 4.52, 17.87], [2.84, 2.23, 20.1], [-6.62, 5.1, 20.37], [2.84, 4.04, 23.06], [0.95, 2.34, 23.33], [-4.73, 4.62, 25.55], [0.95, 1.75, 25.82], [2.92, 2.86, 28.64], [1.02, 4.57, 28.84], [2.92, 2.3, 31.13], [-6.54, 5.15, 31.34], [2.83, 7.39, 6.64], [-6.63, 4.54, 6.85], [2.84, 6.83, 9.11], [0.94, 5.12, 9.33], [-4.73, 4.04, 12.15], [0.95, 6.91, 12.42], [2.84, 4.62, 14.65], [0.95, 6.33, 14.92], [2.84, 7.39, 17.61], [-6.62, 4.52, 17.87], [2.84, 6.81, 20.1], [0.95, 5.1, 20.37], [-4.73, 4.04, 23.06], [0.95, 6.91, 23.33], [2.84, 4.62, 25.55], [0.95, 6.33, 25.82], [-4.65, 2.84, 28.66], [-6.55, 4.56, 28.86], [2.92, 6.84, 31.15], [1.02, 5.11, 31.33], [-0.95, 2.82, 6.64], [-2.84, 4.54, 6.85], [-0.95, 2.26, 9.11], [4.73, 5.12, 9.33], [-0.95, 4.04, 12.15], [-2.84, 2.34, 12.42], [6.62, 4.62, 14.65], [-2.84, 1.75, 14.92], [-0.95, 2.82, 17.61], [-2.84, 4.52, 17.87], [-0.95, 2.23, 20.1], [4.73, 5.1, 20.37], [-0.95, 4.04, 23.06], [-2.84, 2.34, 23.33], [6.62, 4.62, 25.55], [-2.84, 1.75, 25.82], [-0.87, 2.85, 28.65], [-2.77, 4.57, 28.84], [-0.87, 2.3, 31.14], [4.82, 5.13, 31.34], [3.92, 4.94, 57.36], [-2.21, 1.69, 55.73], [3.92, 4.94, 54.1], [-2.22, 1.72, 50.86], [3.91, 4.97, 49.22], [-2.22, 1.72, 47.58], [3.91, 4.97, 44.34], [-2.22, 1.72, 42.7], [3.92, 4.97, 41.06], [-2.23, 1.75, 37.83], [3.91, 5.0, 36.2], [-2.23, 1.75, 34.57], [0.68, 4.29, 57.36], [2.11, 5.61, 55.73], [0.68, 4.29, 54.1], [2.1, 5.64, 50.86], [0.67, 4.32, 49.22], [2.1, 5.64, 47.58], [0.67, 4.32, 44.34], [2.1, 5.63, 42.7], [0.67, 4.32, 41.06], [2.1, 5.67, 37.83], [0.67, 4.35, 36.2], [2.1, 5.67, 34.58], [1.76, 7.55, 57.36], [-4.38, 4.3, 55.73], [1.76, 7.56, 54.1], [-4.39, 4.33, 50.86], [1.75, 7.59, 49.22], [-4.39, 4.33, 47.58], [1.75, 7.58, 44.34], [-4.39, 4.33, 42.7], [1.75, 7.58, 41.06], [-4.39, 4.37, 37.83], [1.75, 7.62, 36.2], [-4.39, 4.37, 34.57], [-2.57, 3.64, 57.36], [-1.13, 4.96, 55.73], [-2.57, 3.64, 54.1], [-1.14, 4.99, 50.86], [-2.58, 3.67, 49.22], [-1.14, 4.99, 47.58], [-2.58, 3.66, 44.34], [-1.14, 4.98, 42.7], [-2.57, 3.66, 41.06], [-1.15, 5.02, 37.83], [-2.58, 3.7, 36.2], [-1.14, 5.02, 34.57], [-1.48, 6.9, 57.36], [-0.05, 8.22, 55.73], [-1.48, 6.9, 54.1], [-0.06, 8.25, 50.86], [-1.49, 6.93, 49.22], [-0.06, 8.25, 47.58], [-1.49, 6.93, 44.34], [-0.06, 8.25, 42.7], [-1.49, 6.93, 41.06], [-0.06, 8.29, 37.83], [-1.5, 6.96, 36.2], [-0.07, 8.28, 34.57], [-0.4, 1.02, 57.36], [1.03, 2.34, 55.73], [-0.4, 1.03, 54.1], [1.02, 2.38, 50.86], [-0.41, 1.06, 49.22], [1.02, 2.37, 47.58], [-0.41, 1.05, 44.34], [1.02, 2.37, 42.7], [-0.41, 1.05, 41.06], [1.02, 2.41, 37.83], [-0.41, 1.09, 36.2], [1.02, 2.4, 34.57], [-4.73, 6.25, 57.36], [4.28, 3.0, 55.73], [-4.73, 6.25, 54.1], [4.27, 3.03, 50.86], [-4.74, 6.28, 49.22], [4.27, 3.03, 47.58], [-4.74, 6.27, 44.34], [4.27, 3.02, 42.7], [-4.74, 6.27, 41.06], [4.26, 3.06, 37.83], [2.83, 1.74, 36.2], [4.27, 3.06, 34.57]], "relaxed_positions_A": [[-0.95, 7.39, 6.64], [4.73, 4.54, 6.85], [-0.95, 6.83, 9.11], [-2.84, 5.12, 9.33], [6.62, 4.04, 12.15], [-2.84, 6.91, 12.42], [-0.95, 4.62, 14.65], [-2.84, 6.33, 14.92], [-0.95, 7.39, 17.61], [4.73, 4.52, 17.87], [-0.95, 6.81, 20.1], [-2.84, 5.1, 20.37], [6.62, 4.04, 23.06], [-2.84, 6.91, 23.33], [-0.95, 4.62, 25.55], [-2.84, 6.33, 25.82], [-0.89, 7.42, 28.64], [4.79, 4.56, 28.85], [-0.89, 6.84, 31.14], [-2.78, 5.13, 31.32], [2.83, 2.82, 6.64], [0.94, 4.54, 6.85], [2.84, 2.26, 9.11], [-6.63, 5.12, 9.33], [2.84, 4.04, 12.15], [0.95, 2.34, 12.42], [-4.73, 4.62, 14.65], [0.95, 1.75, 14.92], [2.84, 2.82, 17.61], [0.95, 4.52, 17.87], [2.84, 2.23, 20.1], [-6.62, 5.1, 20.37], [2.84, 4.04, 23.06], [0.95, 2.34, 23.33], [-4.73, 4.62, 25.55], [0.95, 1.75, 25.82], [2.9, 2.85, 28.62], [1.0, 4.56, 28.83], [2.9, 2.29, 31.12], [-6.56, 5.15, 31.33], [2.83, 7.39, 6.64], [-6.63, 4.54, 6.85], [2.84, 6.83, 9.11], [0.94, 5.12, 9.33], [-4.73, 4.04, 12.15], [0.95, 6.91, 12.42], [2.84, 4.62, 14.65], [0.95, 6.33, 14.92], [2.84, 7.39, 17.61], [-6.62, 4.52, 17.87], [2.84, 6.81, 20.1], [0.95, 5.1, 20.37], [-4.73, 4.04, 23.06], [0.95, 6.91, 23.33], [2.84, 4.62, 25.55], [0.95, 6.33, 25.82], [-4.68, 2.84, 28.65], [-6.57, 4.55, 28.85], [2.9, 6.84, 31.15], [1.01, 5.11, 31.32], [-0.95, 2.82, 6.64], [-2.84, 4.54, 6.85], [-0.95, 2.26, 9.11], [4.73, 5.12, 9.33], [-0.95, 4.04, 12.15], [-2.84, 2.34, 12.42], [6.62, 4.62, 14.65], [-2.84, 1.75, 14.92], [-0.95, 2.82, 17.61], [-2.84, 4.52, 17.87], [-0.95, 2.23, 20.1], [4.73, 5.1, 20.37], [-0.95, 4.04, 23.06], [-2.84, 2.34, 23.33], [6.62, 4.62, 25.55], [-2.84, 1.75, 25.82], [-0.89, 2.85, 28.63], [-2.79, 4.56, 28.84], [-0.88, 2.29, 31.13], [4.8, 5.13, 31.33], [3.92, 4.95, 57.32], [-2.21, 1.7, 55.68], [3.92, 4.95, 54.05], [-2.22, 1.73, 50.81], [3.91, 4.98, 49.17], [-2.22, 1.73, 47.53], [3.91, 4.98, 44.29], [-2.22, 1.72, 42.65], [3.91, 4.98, 41.02], [-2.23, 1.75, 37.8], [3.91, 5.0, 36.18], [-2.23, 1.75, 34.54], [0.68, 4.3, 57.32], [2.11, 5.62, 55.68], [0.68, 4.3, 54.05], [2.1, 5.65, 50.81], [0.67, 4.33, 49.17], [2.1, 5.65, 47.53], [0.67, 4.32, 44.29], [2.1, 5.64, 42.65], [0.67, 4.32, 41.02], [2.1, 5.67, 37.81], [0.66, 4.35, 36.18], [2.1, 5.67, 34.55], [1.76, 7.56, 57.32], [-4.38, 4.31, 55.68], [1.76, 7.56, 54.05], [-4.39, 4.34, 50.81], [1.75, 7.6, 49.17], [-4.39, 4.34, 47.53], [1.75, 7.59, 44.29], [-4.39, 4.34, 42.65], [1.75, 7.59, 41.02], [-4.39, 4.37, 37.8], [1.74, 7.62, 36.17], [-4.39, 4.37, 34.53], [-2.57, 3.64, 57.32], [-1.13, 4.96, 55.68], [-2.57, 3.65, 54.05], [-1.14, 5.0, 50.81], [-2.58, 3.68, 49.17], [-1.14, 5.0, 47.53], [-2.58, 3.67, 44.29], [-1.14, 4.99, 42.65], [-2.58, 3.67, 41.02], [-1.15, 5.02, 37.81], [-2.58, 3.7, 36.17], [-1.14, 5.02, 34.54], [-1.48, 6.91, 57.32], [-0.05, 8.23, 55.68], [-1.48, 6.91, 54.05], [-0.06, 8.26, 50.81], [-1.5, 6.94, 49.17], [-0.06, 8.26, 47.53], [-1.5, 6.94, 44.29], [-0.06, 8.25, 42.65], [-1.49, 6.94, 41.02], [-0.06, 8.29, 37.81], [-1.5, 6.96, 36.17], [-0.07, 8.28, 34.54], [-0.4, 1.03, 57.32], [1.03, 2.35, 55.68], [-0.4, 1.03, 54.05], [1.02, 2.38, 50.81], [-0.41, 1.07, 49.17], [1.02, 2.38, 47.53], [-0.41, 1.06, 44.29], [1.02, 2.38, 42.65], [-0.41, 1.06, 41.02], [1.02, 2.4, 37.81], [-0.42, 1.09, 36.17], [1.02, 2.41, 34.53], [-4.73, 6.26, 57.32], [4.27, 3.01, 55.68], [-4.73, 6.26, 54.05], [4.27, 3.04, 50.81], [-4.74, 6.29, 49.17], [4.26, 3.04, 47.53], [-4.74, 6.28, 44.29], [4.27, 3.03, 42.65], [-4.74, 6.28, 41.02], [4.26, 3.06, 37.81], [2.83, 1.74, 36.17], [4.27, 3.06, 34.53]], "largest_force_eV_per_A": 0.028}, "run_times": ["structure search with the learned potential PET-MAD and D3 (164 atoms): 252 s on 16 vCPUs (AMD EPYC).", "r²SCAN+rVV10 potentials and edges of a bulk crystal in our DFT code, 2 runs (6 to 8 atoms): 5 to 7 s each on 16 vCPUs (AMD EPYC).", "HSE06 band edges of a bulk crystal in our DFT code, 2 runs (6 to 8 atoms): 9 to 10 s each on 16 vCPUs (AMD EPYC).", "r²SCAN+rVV10 relaxation of a slab in our DFT code, 3 runs (80 to 164 atoms): 100 to 426 s each on 16 vCPUs (AMD EPYC, Intel Xeon).", "r²SCAN+rVV10 single point of a slab in our DFT code (164 atoms): 306 s on 60 vCPUs (AMD EPYC).", "r²SCAN+rVV10 single point of a slab in our DFT code, 2 runs (80 to 84 atoms): 106 to 221 s each on 16 vCPUs (Intel Xeon)."]}